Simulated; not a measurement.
{"film": "amorphous InGaZnO₄ (cooled at 270 K/ps)", "defect": "an added N₂ molecule", "series": "N₂ molecules in amorphous InGaZnO₄ (cooled at 270 K/ps), from site to site", "method": "Plane-wave PAW DFT in our DFT code, at the one k-point (¼, ¼, ¼) and at the film's own fixed lattice. r²SCAN found the structures, with the middle of a smooth cutoff at 330 eV in the searches and then at 540 eV. HSE06, DD-PBE0 and HISS are single points at those structures, at 510 eV. DD-PBE0 has 1/ε∞ = 0.279 of exact exchange, by the film's calculated ε∞, and HISS is a double range-separated hybrid. An even number of electrons was relaxed without spin, and then tested for a lower magnetic state in r²SCAN, but not in the hybrids. \"HSE06, relaxed\" is no single point, but has each structure converged again in HSE06. At each charge DFT relaxed starting structures about the site. Where a first round of those gave a form of the wanted sort, with an even number of electrons, a learned potential proposed more. The lowest form of that sort was taken, which needn't be the lowest in the cell. Where hops were searched, it then settled, step by step, into any lower minimum that it reaches with its charge kept, either over less than 0.2 eV or, if that minimum is no hop away, by a way no higher than its lowest hop. The film wasn't annealed about it. Only whole, neutral N₂ was searched. The first starts lay within about 3.5 Å of the chosen O, and were followed wherever they relaxed to. No dispersion correction was added, which would lower a molecule's energy in the film. Its turning and rattling are treated as harmonic vibrations, which is crude in a wide void. A formation energy counts from the free molecule at rest. The edges are from a 2×2×2 mesh through Γ. Electrons that spread over more than a quarter of the atoms are the band's, and give no value. Atoms' charges and spins, lengths and harmonic wavenumbers are r²SCAN's, the last with all but the defect's own atoms held. A free energy adds the ideal gases, those atoms' modes and an O₂'s spin states, less the chosen O's three modes for each O of the film that those atoms include or replace, and no other change in the film's vibrations or edges. To see whether the glass itself had relaxed, each of r²SCAN's forms was undone and relaxed, which can miss a gain. A form one hop away wasn't, and may include one. It's the end of a hop that was recorded, and others may end lower. In, Ga and Zn count as bonded to O, F or N within 2.65, 2.35 and 2.5 Å, and to Cl within 0.35 more. Two anions are bonded within 2.1 Å, or 2.3 with Cl. A metal's count of O leaves out an added O₂. Its bond to O is broken or made if it passes that length by 0.15 Å on both sides. Coordinates are in Å from the middle of the defect's anions, or from the O that has most of a lone hole, as are a form's distances to the chosen site and to other forms. The film's change leaves out any atom that is added or taken out, with its bonds.", "film's_making": "The film is modelled by 8 cubic, periodic and stoichiometric cells of 168 atoms, with no surface and no hydrogen of their own. A learned potential cooled each from a melt, at 270 K/ps from 1,900 to 700 K, at no pressure. r²SCAN relaxed the cells to zero pressure, though a cube keeps a shear stress of about 1 GPa, and aged them: it put a vacancy (neutral, and +2) or a proton at each O, or a hydride beside each metal atom, relaxed, undid that and relaxed again, and kept any form that was over 0.04 eV lower with no O–O or metal–metal bond. A wider search can still find lower ones. A sputtered or ALD film isn't made so, and its structure may differ.", "known_errors": "At 30 sites of ten such defects in three compositions, r²SCAN's search was repeated with up to twice the starts and other random shakes. Of their 55 forms, 51 kept their energy within 0.05 eV. The other four differed by 0.3 to 0.5 eV (20 to 35% of r²SCAN's mean gap), two each way, so a search can miss a lower form. In cells four times as large, relaxed again in r²SCAN at the lower cutoff and with no new search, 55 formation energies moved by 0.13 eV, and 39 levels by 0.12 (root mean squares; both about 9% of that gap). Those of charged added O, of two holes and of two trapped electrons moved by up to 0.5. At the same structures, 16 r²SCAN levels differed in VASP by 0.04 eV, and 47 formation energies by 0.08 (root mean squares; 3 and 6% of that gap).", "lab_check": "No energy or level of this defect in an amorphous film was compared with a measurement, so those and their trends with composition are unchecked.", "cell": {"atoms": "In24 Ga24 Zn24 O96", "side_Å": 12.91, "film's_density_g/cm³": 5.75}, "site": "cell 5, site 120, an O that was chosen beside its cell's widest void", "cell's_gap_eV": {"r²SCAN": 0.95, "HSE06": 2.08, "DD-PBE0": 3.06, "HISS": 2.93, "HSE06, relaxed": 2.19}, "charges": [{"charge": "0", "starting_structures": "27", "it_is": "an N₂ molecule", "bonds": ["N–N at 1.095 Å"], "its_anions": [{"atom": "N", "its_metals_(and_how_many_O_each_has)": "none", "Bader_charge_e": 0.02}, {"atom": "N", "its_metals_(and_how_many_O_each_has)": "In at 2.52 Å (5 O)", "Bader_charge_e": -0.12}], "from_the_chosen_site_Å": 2.75, "film's_change": {"furthest_move": "Zn by 1.33 Å", "move_over_0.5_Å": "3 Zn, 3 In, 10 O and 2 Ga", "bonds_broken": "2 In–O, 2 Ga–O and 5 Zn–O", "bonds_made": "2 In–O, 2 Ga–O and 4 Zn–O"}, "atoms_within_3.5_Å_xyz": "N 0.35 -0.26 -0.33; N -0.35 0.26 0.33; O 0.71 -2.65 0.53; O 1.22 2.46 0.65; O -2.37 0.72 -1.42; In -0.82 2.48 1.42; O -0.45 -1.76 -2.42; O -0.88 -1.10 2.81; Ga -0.56 -2.60 1.77; Zn 2.39 -1.86 1.04; O 1.98 -0.67 2.50; O 3.24 -0.45 0.07; O 2.16 0.41 -2.45; In 2.91 1.59 -0.58; Zn -2.26 -1.01 -2.29; Ga 1.06 -0.92 -3.07; Zn 0.59 -3.07 -1.35; Ga -1.59 2.23 -2.03", "its_own_atoms'_wavenumbers_cm⁻¹": [2376, 239, 228, 215, 176, 148], "formation_energy_eV": {"r²SCAN": 0.67, "HSE06": 1.11, "DD-PBE0": 1.08, "HISS": 0.99, "HSE06, relaxed": 1.12}, "to_add_for_a_free_energy_eV": {"against": "1 bar of N₂"}}], "notes": ["At charge 0, this is the form into which it settled while its hops were searched, 0.10 eV under the first search's lowest in r²SCAN."], "note_on_the_runs": "A run of rough relaxations has up to four, with the time of all and the steps of the longest.", "run_times": ["rough r²SCAN relaxations of a search, in our DFT code, 9 runs (168 to 170 atoms): 90 to 907 s each on 4 vCPUs (AMD EPYC, Intel Xeon).", "relaxations with a learned potential, and not DFT (170 atoms): 8 s on one shared H100.", "r²SCAN relaxation and single point, in our DFT code, 4 runs (168 to 170 atoms): 232 to 943 s each on 8 vCPUs (AMD EPYC, Intel Xeon).", "single points in HSE06, DD-PBE0, HISS, with the search for lower states, in our DFT code, 2 runs (170 atoms): 43 to 59 s each on one H100.", "HSE06 relaxation and single point, in our DFT code, 2 runs (170 atoms): 27 to 32 s each on one H100.", "r²SCAN force constants by finite differences, in our DFT code, 3 runs (168 to 170 atoms): 227 to 533 s each on 8 vCPUs (AMD EPYC, Intel Xeon).", "the molecule N₂ in each method, with its modes, in our DFT code (2 atoms): 132 s on 8 vCPUs (AMD EPYC).", "rough r²SCAN relaxations of a search, in our DFT code (168 atoms): 64 s on 8 vCPUs (AMD EPYC).", "single points in HSE06, DD-PBE0, HISS, with the search for lower states, in our DFT code (168 atoms): 44 s on one H200.", "HSE06 relaxation and single point, in our DFT code (168 atoms): 24 s on one H200.", "single points in r²SCAN, HSE06, DD-PBE0, HISS, with the search for lower states, in our DFT code (168 atoms): 119 s on one H200.", "single points in HSE06, with the search for lower states, in our DFT code (168 atoms): 36 s on one H200."]}